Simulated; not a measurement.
{"formula": "MnTi6S12", "space_group": "C2/m", "property": "orbital make-up of the electronic states", "method": {"name": "r²SCAN, with Löwdin's projections of the states", "program": "our DFT code", "known_error": "In our tests on 61 crystals, our DFT code and VASP agreed within 0.05 eV on a centre and 1 point on a share nine times in ten, but another choice of orbitals often changes a share by 10 to 60% of itself, and typically moves a centre by 0.1 eV, or by 0.3 for an early metal's d and 0.7 for a metal's p."}, "notes": ["Our DFT code projects the states on free atoms' orbitals, made orthogonal by Löwdin's method, and our own script averages over energy, so counts and shares are approximate.", "A shell's centre is the mean energy of the middle 80% of its filled states, over all its element's atoms, and its marks are the means around their 10% and 90% points. Its count includes its share of the bonds, so a formally empty shell has one too.", "Energies are from the Fermi level, and states are counted down to −12 eV, or −17 for Ti 3d and S 3p. A shell may have gaps between its marks, so its centre is a mean and needn't be a level. Weight in a distant band can pull a mark far out, and the centre too.", "Densities of states are of both spins, and are converged to about 5%, except beside narrow peaks and in dips. Those at the Fermi level are averaged over about 0.1 eV, so beside a steep edge they take in its tail.", "The rest of the states lies in shells that aren't named, such as most elements' outer s, or in no orbital, as between the atoms. Most metals' empty p shells aren't projected on, so their neighbours' counts and shares take in part of that weight.", "The remaining notes are on the crystal's structure and ground state.", "Without a U, r²SCAN can turn an insulating sulfide or selenide with moments into a metal, as r²SCAN did GaV₄S₈ in our tests, though most such metals had no gap in HSE06 either.", "r²SCAN can give a metal moments that are too large, or that the real one lacks, and can choose the wrong order."], "caution": "The crystal's structure or ground state is in some doubt; see the notes after the results.", "structure": {"cell": {"a": 13.29, "b": 10.269, "c": 5.935, "beta": 116.19}, "sites": [["Mn", "2a", 0, 0, 0], ["Ti", "4i", 0.2603, 0, 0.2589], ["Ti", "8j", 0.2483, 0.3334, 0.2547], ["S", "4i", 0.1313, 0, 0.4617], ["S", "4i", 0.3695, 0, 0.0293], ["S", "8j", 0.129, 0.3313, 0.4637], ["S", "8j", 0.1321, 0.1657, 0.9662]], "relaxed_in": "r²SCAN", "starting_structure": "a guess, made by putting other elements into another crystal's structure, and relaxing or resizing it with learned potentials"}, "values": {"filled_shells": {"Mn 3d": {"electrons_per_atom": 5.3, "centre_eV": -3.57, "lower_mark_eV": -5.3, "upper_mark_eV": -1.5}, "Ti 3d": {"electrons_per_atom": 2.7, "centre_eV": -3.58, "lower_mark_eV": null, "upper_mark_eV": -0.9}, "S 3p": {"electrons_per_atom": 4.6, "centre_eV": -3.65, "lower_mark_eV": -5.5, "upper_mark_eV": -1.8}}, "states_at_the_fermi_level_per_eV_per_atom": 0.38, "mean_states_per_eV_per_atom_in_ranges_from_the_fermi_level": {"−1.5 to 0 eV": 0.19, "−0.3 to 0 eV": 0.28, "0 to 0.3 eV": 0.58, "0 to 1.5 eV": 0.94}, "shares_at_the_fermi_level_percent": {"Ti 3d": 78, "S 3p": 14, "Mn 3d": 3, "the rest": 5}, "states_at_the_fermi_level_per_eV_per_atom_of_its_element": {"Mn 3d": 0.23, "Ti 3d": 0.93, "S 3p": 0.085}}, "ground_state": {"method": "r²SCAN", "program": "our DFT code", "energy_above_hull_meV_per_atom": 0, "magnetic_order": "ferromagnetic", "kind_of_order_is_decided_in_this_method": false}, "notes_on_the_results": {"notes": ["Part of Ti 3d lies far down, among the s bands, which pull its lower mark down to −8.4 eV, so that isn't given as a value.", "Within 1.5 eV of the Fermi level the density of states, per eV and atom and averaged over about 0.1 eV, is highest (1.68) at +1.45 eV. Within 1.5 eV of the Fermi level it is lowest (0.014) at −0.55 eV.", "The remaining notes are on the crystal's structure and ground state.", "The magnetic order is undecided, since the lowest states are too close to rank with confidence."]}, "run_times": {"this_property": ["Our DFT code, r²SCAN single point with density of states (19 atoms, 175 k-points, 1,053-point k-mesh for the density of states, spin-polarised): 3.0 min on 16 vCPUs (AMD EPYC)."]}}